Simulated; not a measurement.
{"property": "local vibrational modes of a defect", "host": "α-Al₂O₃", "formula": "Al2O3", "defect": "Si on a site of Al", "symbol": "Si_Al", "charge": "+1", "space_group_of_the_host": "R-3c", "series": ["Local modes of an atom on a site of Al in α-Al₂O₃", "Local modes of Si_Al in α-Al₂O₃, by charge", "Local modes of Si_Al(+1) across hosts"], "method": "Every value is calculated by DFT, and not measured, in the plane-wave PAW program VASP 6.6.1, and is in the meta-GGA r²SCAN unless it's under another method's name. The cell has 80 sites, on the lattice of r²SCAN in our DFT code, with one mean-value k-point, a cutoff of 500 eV and the PAW files Al, O_GW_new and Si. Its charge has a uniform background, and its forces no correction for that. Each run began with a rough one in PBEsol, from neutral atoms, whose mismatch in charge can set off a BRMIX warning there. The form and spin that it starts from were the lowest at this charge in HSE06, in a search of many sites, shapes and spins in our DFT code, on an earlier build, in which this charge is stable for some Fermi levels. That leaves out states whose carrier spreads into the host's bands. Such a search misses a lower form in about 4% of cases. r²SCAN relaxed that start, and moved the light atom (Si#1) by ±0.02 Å along three axes. The other force constants began as the perfect supercell's in r²SCAN, with guessed springs for new bonds. Those that a local mode needs were then calculated, by further moves along it, until at least 95% of it lay along calculated moves. That analysis is by our own code. To compare methods, the screened hybrid HSE06 and the GGAs PBEsol and RPBE were each set to relax the defect in that cell, and to move one light atom there along its stiffest axis. All keep that one lattice. Each method's own would change its values. There is no dispersion term, spin–orbit coupling, temperature or zero-point expansion of the lattice.", "lab_check": "For modes of heavier atoms, r²SCAN passed a check against 45 measured lines in semiconductors, with none in an oxide. It found no mode for one. Its harmonic values of the rest were 2.0% off on average and 9% at worst, and its changes between defects in one host were 8% off, with the right sign in 269 of the 270 that were over 3%. HSE06 was about 2% off, and PBEsol and RPBE 3 to 4% too low. Over both H and heavier atoms, 45 isotope shifts were 4.6% off. Most of the measured lines were read in abstracts, reviews and tables, and no mode in a gap of the host's bands was among them.", "known_error": "In 95 defects in oxides, nitrides and other crystals with wide gaps, a cell of about twice this size changed local modes by 0.5% on average and 2.6% at most, but for one that relaxed otherwise. A 2×2×2 k-mesh changed those of about 120 defects by 0.2% on average and 3% at most. Harder PAW files at 950 eV changed 115 defects' modes by 0.5% on average and 7% at most. Moving every atom changed three defects' by at most 0.2%. A mode near a band's edge can count as local in one cell and not in another, and one can be missed if it's weakly localised, above all in a gap, or if it lies mostly on a displaced neighbour. Under 1,000 cm⁻¹ HSE06's values, which come from its forces, are now and then rough. ", "definitions": "A local mode here lies outside the perfect crystal's phonon bands (over 1% above their top, or in a gap and 2.5% clear of them), and has at least 30% of its kinetic energy on the light atoms and their neighbours. The defect's other atoms may have modes of their own, which are given apart, and only where they were calculated and lie over 2% above the bands. The point group is that of the atoms within about 3 Å of the defect, to 0.05 Å. Modes that it makes degenerate are given as one, at their mean, since the cell's shape and its k-points can split them, and can lower the point group too. Wavenumbers are harmonic unless they're called anharmonic, and are for each element's commonest isotope. Whether a mode shows in infrared absorption or Raman scattering isn't calculated. A light atom's force constants and own wavenumbers are with every other atom held, along its three principal axes, and aren't lines of a spectrum. Its quartiles are those of the wavenumbers among which its kinetic energy along that axis is shared once all atoms move. Inside the host's bands these are rough, since they rest mostly on the perfect crystal's force constants, and are no sharp lines. A small v is a vacancy.", "structure_in_r²SCAN": {"shape": "One Si lies on a 6-fold site of Al, with 6 O at 1.77 to 1.88 Å.", "point_group": "C3", "atoms_Å": {"Si#1": "0.000 0.000 0.000", "O#2": "0.849 -1.301 0.838", "O#3": "0.702 1.389 0.838", "O#4": "-1.553 -0.085 0.839", "O#5": "-0.708 1.220 -1.234", "O#6": "1.413 0.004 -1.233", "O#7": "-0.703 -1.225 -1.235"}, "largest_force_left_eV/Å": 0.005}, "electrons_in_r²SCAN": {"net_spin_μB": 0, "least_gap_within_one_spin_at_the_k_point_eV": 7.98, "energies_of_other_net_spins_above_it_unrelaxed_eV": {"2 μB": 7.96}}, "top_of_the_host's_phonon_bands_in_r²SCAN": "877 cm⁻¹, from the force constants of a perfect cell of 190 sites. Those lack the long-range field of the longest longitudinal optical waves, which may lie higher, or in a gap. Without that field a gap among the optical bands can also close, and a mode in it then isn't listed.", "local_modes": "In r²SCAN none was found about Si#1, whose motion is shared among the host's own modes, or only weakly localised.", "light_atoms_in_r²SCAN": [{"atom": "Si#1", "neighbours_Å": {"O#2": 1.766, "O#4": 1.767, "O#3": 1.767, "O#5": 1.874, "O#6": 1.875, "O#7": 1.875}, "principal_axes": [{"axis": "0.49 -0.87 0.02", "force_constant_eV/Å²": 28.7, "own_wavenumber_cm⁻¹": 529, "quartiles_cm⁻¹": [340, 510, 610]}, {"axis": "-0.87 -0.49 0.01", "force_constant_eV/Å²": 28.6, "own_wavenumber_cm⁻¹": 528, "quartiles_cm⁻¹": [340, 510, 610]}, {"axis": "0.00 0.02 1.00", "force_constant_eV/Å²": 26.3, "own_wavenumber_cm⁻¹": 505, "quartiles_cm⁻¹": [340, 470, 560]}]}], "own_wavenumber_of_Si#1_along_its_stiffest_axis": {"by_method_cm⁻¹": {"r²SCAN": 529, "HSE06": 533, "PBEsol": 524, "RPBE": 524}, "methods'_range_as_%_of_their_mean": 1.7}, "bonds_by_method_Å": {"mean from Si#1 to O#2, O#4 and O#3": {"r²SCAN": 1.767, "HSE06": 1.764, "PBEsol": 1.771, "RPBE": 1.77}}, "host_crystal": {"primitive_cell_Å": ["-4.7596 0.0000 0.0000", "2.3798 -4.1219 0.0000", "-2.3798 1.3740 4.3321"], "supercell_matrices": {"80 sites": [[-2, -2, 0], [-2, 0, 0], [0, 0, -2]]}}, "run_times": ["r²SCAN relaxation, force constants and local modes, in VASP, in the small cell (80 atoms): 738 s on 16 vCPUs (AMD EPYC).", "HSE06 relaxation and displacements, in VASP, in the small cell (80 atoms): 596 s on 16 vCPUs (Intel Xeon).", "PBEsol relaxation and displacements, in VASP, in the small cell (80 atoms): 173 s on 16 vCPUs (Intel Xeon).", "RPBE relaxation and displacements, in VASP, in the small cell (80 atoms): 143 s on 16 vCPUs (AMD EPYC).", "r²SCAN single point at another spin, in VASP, in the small cell (80 atoms): 124 s on 16 vCPUs (AMD EPYC)."]}